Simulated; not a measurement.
{"formula": "SrAgAu", "space_group": "Pnma", "property": "Bader charges", "method": {"name": "r²SCAN, with Bader's analysis of the density", "program": "our DFT code", "known_error": "In our tests on over 100 crystals, our DFT code's and VASP's mean charges of an element differed by 0.01 e in the median, and by about 0.3 e at most, in perchlorates, where our DFT code's match a calculation with all the electrons."}, "notes": ["A Bader charge is not an oxidation state: in a salt it's usually smaller, and in an alloy it also counts how the atoms share the space.", "Our own script averages the atoms' charges, and gives any maximum of the density on a bond between two like atoms of a non-metal or metalloid to those atoms.", "Electrons between the atoms, as in an electride, count as an atom's unless the density has a maximum there.", "The values leave out spin–orbit coupling."], "caution": "The crystal's structure or ground state is in some doubt; see the notes after the results.", "values": {"mean_charges_e": {"Sr": 1.41, "Ag": -0.39, "Au": -1.02}, "mean_basin_volumes_Å3": {"Sr": 19.5, "Ag": 24.6, "Au": 30.5}}, "structure": {"cell": {"a": 7.578, "b": 4.76, "c": 8.28}, "sites": [["Sr", "4c", 0.0062, 0.25, 0.2054], ["Ag", "4c", 0.1823, 0.25, 0.5811], ["Au", "4c", 0.2854, 0.25, 0.9065]], "relaxed_in": "r²SCAN", "starting_structure": "a guess, made by putting other elements into another crystal's structure, and relaxing or resizing it with learned potentials"}, "ground_state": {"method": "r²SCAN", "program": "our DFT code", "energy_above_hull_meV_per_atom": 0, "magnetic_order": "none"}, "notes_on_the_results": {"notes": ["The remaining notes are on the crystal's structure and ground state.", "Learned potentials relaxed some other structures of this formula and put them higher, and DFT didn't calculate them, so one may still be lower."]}, "run_times": {"this_property": ["Our DFT code, r²SCAN single point with Bader charges (12 atoms, 320 k-points): 16 s on 16 vCPUs (AMD EPYC)."]}}